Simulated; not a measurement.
{"material": "Aea2 Si₂CN₄(100) on Fd-3m ZnAl₂S₄(100)", "family": "junctions of semiconductors and insulators", "design": {"substrate": "ZnAl2S4", "film": "Si2CN4", "fit": 1}, "method": "One abrupt interface between two stoichiometric slabs in vacuum, at 0 K, with the film strained to the substrate. Indices are on the axes of each space group's standard setting. Each crystal was relaxed beforehand in r²SCAN+rVV10 in VASP. The learned potential PET-MAD ranked its faces and endings, and with D3 chose the arrangement, and but for magnetic metals and some other magnets set the film's thinning and inner displacements and each slab's far face, which DFT holds as they are. r²SCAN+rVV10 in our DFT code (PAW, 480 eV, dipole correction) relaxed up to 6 Å on each side of the interface, and the same atoms of each slab alone, for up to three pairs of endings. The values are those of the pair with the highest work of separation less the cost of its two cuts, which is the potential's less what the bare slabs gain in DFT. Band edges are those of the unstrained bulk crystals in HSE06, plus any spin–orbit shift from r²SCAN in VASP, lined up by the atoms' potentials in each slab's middle, and followed to the interface along any field there.", "check_against_measurements": {"summary": "The valence offsets were compared with published measurements on 103 pairs, whatever face was measured, and the conduction offsets on 40, many of them derived from measured gaps. They were 0.91 and 0.93 eV off (root mean square). Half of the valence offsets were within 0.38 eV, but 19 missed by over 1 eV, and the worst by 3.9 eV. Sorted afterwards, those with a face that is said to be made neutral by a partly filled plane, or with a warning of a field, did no better than predicting no change, and those with a gap of over 6 eV were about 1.2 eV off. The work and the dipole are unchecked. About a fifth of the library was added after this comparison: most of its magnets, ordered alloys and semimetals, every crystal of over 24 atoms, and those with Pr, Nd or a noble gas.", "properties": {"valence offset": {"bar": "missed, with a mean error in a change of 0.92 eV, against a bar of 0.35 and 1.76 for predicting no change", "least_change_taken_as_resolved": "0.95 eV"}, "conduction offset": {"bar": "missed, with a mean error in a change of 0.70 eV, against a bar of 0.35 and 1.42 for predicting no change", "least_change_taken_as_resolved": "0.95 eV"}}}, "known_limit": "Our DFT code often warns that a k-mesh, which is shifted off Γ, lacks the crystal's symmetry. For 107 bulk crystals with that warning, the HSE06 gaps were within 0.1 eV of VASP's. Its effect on the slabs is untested.", "warnings": ["Nothing tests how far the two crystals would react in time, or whether this interface could be grown. Other faces, endings or oxygen contents can give very different values."], "caution": "Some of these results are doubtful; see the notes after them.", "substrate": {"formula": "ZnAl2S4", "space_group": "Fd-3m", "lattice_lengths_A": [9.982, 9.982, 9.982], "face": "(100)", "cells_in_the_ending": 1, "outer_planes_before_relaxing": "AlS₂, Zn at 1.3 Å, Al₂S₄ at 2.6 Å (the cut goes through a plane of Al₂S₄, and leaves it partly filled, with AlS₂)", "on_the_relaxed_bare_face": "each element's outermost atom lies at a depth of 0.0 Å for S, 0.8 Å for Al and 1.4 Å for Zn", "hse06_gap_eV": 3.41, "r2scan_rvv10_gap_without_spin_orbit_coupling_eV": 2.87, "spin_orbit_coupling_included": true, "bare_ionisation_energy_eV": 8.11, "bare_electron_affinity_eV": 4.7}, "film": {"formula": "Si2CN4", "space_group": "Aea2", "lattice_lengths_A": [5.447, 13.937, 4.835], "face": "(100)", "cells_in_the_ending": 1, "outer_planes_before_relaxing": "SiN, CN₂ at 0.7 Å, SiN at 1.3 Å, SiN at 2.8 Å", "on_the_relaxed_bare_face": "each element's outermost atom lies at a depth of 0.0 Å for N, 0.5 Å for Si and 0.5 Å for C", "note": "The lattice lengths are the unstrained crystal's, and the bare levels the strained film's.", "hse06_gap_eV": 5.77, "r2scan_rvv10_gap_without_spin_orbit_coupling_eV": 4.9, "spin_orbit_coupling_included": false, "bare_ionisation_energy_eV": 7.7, "bare_electron_affinity_eV": 1.93}, "fit": "3 cells of Si₂CN₄(100) on 2 of ZnAl₂S₄(100), with [013] along [001], in 99.6 Å² and 259 atoms; the film is strained by +1.3% and −2.7% in the plane and −0.3% along its normal", "values": {"valence_offset_eV": -0.21, "conduction_offset_eV": 2.15, "work_of_separation_J_per_m2": 1.22, "shortest_distance_across_A": 1.84, "interface_dipole_eV": -0.62, "alignment": "straddling (type I), with the lower conduction edge in ZnAl₂S₄ and the higher valence edge in ZnAl₂S₄"}, "standard_errors": {}, "definitions": {"valence_offset_eV": "The film's valence edge less the substrate's.", "conduction_offset_eV": "The film's conduction edge less the substrate's.", "work_of_separation_J_per_m2": "The energy to part the interface into two relaxed slabs, with the film still strained.", "shortest_distance_across_A": "The shortest distance between an atom of the substrate and one of the film.", "interface_dipole_eV": "How far joining raises the film's levels against the substrate's, from where a common vacuum level puts them."}, "search": ["the learned potential PET-MAD, with D3's dispersion, relaxed 64 placings, and has a work of separation of 1.23 J/m² for this one", "ZnAl₂S₄ ends, before relaxing and in one cell of its face, in AlS₂, Zn at 1.3 Å, Al₂S₄ at 2.6 Å (the cut goes through a plane of Al₂S₄, and leaves it partly filled, with AlS₂)", "Si₂CN₄ ends, before relaxing and in one cell of its face, in SiN, CN₂ at 0.7 Å, SiN at 1.3 Å, SiN at 2.8 Å"], "other_endings": [], "bonding": "shortest distance across 1.84 Å (N–Al, the film's atom first); contacts within 1.17 times their covalent radii and 0.7 Å of both atoms' shortest: N–Al 3.0 per nm² at 1.84–2.02 Å, N–Zn 1.0 per nm² at 1.94 Å, Si–S 3.0 per nm² at 2.08–2.18 Å", "structure": {"cell_A": [[7.058, 7.058, 0.0], [-7.058, 7.058, 0.0], [0.0, 0.0, 53.76]], "symbols": "S Al S Zn S S Al Al S S Zn S S Al Al S S Zn S S Al Al S S Zn S S Al Al S S Zn S S Al Al S S Zn S S Al Al S S Zn S S Al Al S S Zn S Al S S Al S Zn S S Al Al S S Zn S S Al Al S S Zn S S Al Al S S Zn S S Al Al S S Zn S S Al Al S S Zn S S Al Al S S Zn S S Al Al S S Zn S Al S N Si N C N Si N N Si N C N Si N N Si N C N Si N N Si N C N Si N N Si N C N Si N N Si N C N Si N N Si N C N Si N N Si N C N Si N N Si N C N Si N N Si N C N Si N N Si N C N Si N N Si N C N Si N N Si N C N Si N N Si N C N Si N N Si N C N Si N N Si N C N Si N N Si N C N Si N N Si N C N Si N N Si N C N Si N N Si N C N Si N N Si N C N Si N", "substrate_atoms": 112, "positions_from_the_learned_potential_A": [[-0.55, 1.68, 6.9], [5.41, 7.12, 7.77], [4.13, 5.44, 7.34], [-0.07, 2.8, 8.75], [1.98, 7.12, 9.59], [5.21, 7.16, 10.03], [-3.62, 8.8, 10.19], [3.59, 5.37, 9.6], [-1.95, 10.53, 9.99], [1.87, 3.52, 9.84], [-6.78, 7.11, 11.13], [3.5, 5.2, 12.2], [-3.57, 9.02, 12.44], [1.73, 3.62, 12.36], [-1.79, 10.65, 12.36], [0.01, 9.0, 12.47], [-0.0, 12.27, 12.45], [3.53, 7.06, 13.62], [-1.63, 10.59, 14.78], [1.63, 3.53, 14.78], [-0.0, 5.29, 14.87], [0.0, 1.76, 14.87], [1.63, 7.06, 14.96], [5.42, 7.06, 14.96], [3.53, 3.53, 16.12], [-0.0, 8.69, 17.27], [-0.0, 12.48, 17.27], [5.29, 7.06, 17.36], [1.76, 7.06, 17.36], [3.53, 5.42, 17.46], [-3.53, 8.69, 17.46], [-0.0, 10.59, 18.61], [1.89, 7.06, 19.77], [5.16, 7.06, 19.77], [-3.53, 8.82, 19.86], [3.53, 5.29, 19.86], [-1.89, 10.59, 19.95], [1.89, 3.53, 19.95], [-0.0, 7.06, 21.11], [3.54, 5.2, 22.27], [-3.54, 8.95, 22.31], [1.75, 3.64, 22.35], [-1.79, 10.59, 22.33], [0.01, 1.96, 22.38], [-0.07, 5.19, 22.55], [3.52, 7.08, 23.74], [-1.5, 10.61, 24.71], [1.65, 3.56, 24.73], [0.15, 5.27, 25.45], [-0.0, 1.64, 24.67], [1.57, 7.1, 25.01], [5.57, 6.98, 24.84], [-3.47, 10.45, 25.7], [0.4, 5.04, 27.7], [2.33, 5.78, 28.46], [-2.94, 9.42, 27.58], [-0.55, 8.74, 6.9], [-1.65, 7.12, 7.77], [-2.92, 5.44, 7.34], [-0.07, 9.86, 8.75], [-5.08, 7.12, 9.59], [-1.85, 7.16, 10.03], [3.44, 8.8, 10.19], [-3.47, 5.37, 9.6], [-1.95, 3.47, 9.99], [1.87, 10.58, 9.84], [0.28, 7.11, 11.13], [-3.56, 5.2, 12.2], [3.48, 9.02, 12.44], [1.73, 10.67, 12.36], [-1.79, 3.6, 12.36], [0.01, 1.94, 12.47], [-0.0, 5.22, 12.45], [-3.53, 7.06, 13.62], [-1.63, 3.53, 14.78], [1.63, 10.59, 14.78], [-0.0, 12.35, 14.87], [-0.0, 8.82, 14.87], [-5.42, 7.06, 14.96], [-1.63, 7.06, 14.96], [3.53, 10.59, 16.12], [-0.0, 1.63, 17.27], [-0.0, 5.42, 17.27], [-1.76, 7.06, 17.36], [-5.29, 7.06, 17.36], [-3.53, 5.42, 17.46], [3.53, 8.69, 17.46], [-0.0, 3.53, 18.61], [-5.16, 7.06, 19.77], [-1.89, 7.06, 19.77], [3.53, 8.82, 19.86], [-3.53, 5.29, 19.86], [-1.89, 3.53, 19.95], [1.89, 10.59, 19.95], [-0.0, 14.12, 21.11], [-3.5, 5.2, 22.34], [3.58, 8.97, 22.31], [1.83, 10.58, 22.42], [-1.74, 3.6, 22.27], [-0.01, 8.96, 22.34], [0.05, 12.18, 22.27], [-3.52, 7.08, 23.79], [-1.46, 3.37, 25.31], [1.63, 10.61, 24.78], [0.15, 12.46, 24.54], [0.13, 8.8, 24.62], [-5.42, 7.12, 25.14], [-1.63, 7.07, 25.36], [-2.5, 3.17, 27.35], [-3.86, 5.1, 27.46], [-2.79, 7.15, 27.42], [3.91, 6.98, 27.44], [-2.3, 4.78, 46.86], [-1.92, 3.31, 46.33], [-0.4, 2.63, 46.33], [0.81, 2.83, 46.31], [-5.07, 5.28, 46.27], [-3.41, 5.44, 45.81], [3.95, 9.46, 45.54], [-3.3, 4.77, 44.18], [3.41, 10.16, 44.03], [1.75, 9.88, 43.77], [0.57, 5.19, 43.57], [-0.63, 5.14, 43.39], [-2.26, 5.45, 43.0], [4.42, 9.46, 42.82], [-2.62, 4.76, 41.45], [-2.23, 3.1, 41.3], [-0.61, 2.67, 40.94], [0.57, 2.86, 40.8], [-5.3, 5.38, 40.65], [-3.65, 5.48, 40.27], [3.77, 9.49, 40.11], [-3.28, 4.78, 38.75], [3.41, 10.18, 38.58], [1.75, 10.06, 38.22], [0.57, 5.21, 38.06], [-0.62, 5.0, 37.92], [-2.23, 5.45, 37.57], [4.44, 9.46, 37.4], [-2.62, 4.76, 36.02], [-2.23, 3.1, 35.86], [-0.61, 2.67, 35.51], [0.57, 2.86, 35.37], [-5.3, 5.38, 35.22], [-3.65, 5.48, 34.84], [3.77, 9.49, 34.68], [-3.28, 4.78, 33.32], [3.43, 10.17, 33.14], [1.82, 9.89, 32.7], [0.61, 5.21, 32.63], [-0.59, 5.18, 32.55], [-2.22, 5.46, 32.15], [4.47, 9.47, 31.95], [-2.63, 4.76, 30.62], [-2.13, 3.14, 30.45], [-0.44, 2.97, 30.35], [0.7, 2.74, 30.05], [-5.32, 5.59, 30.1], [-3.69, 5.6, 29.55], [4.16, 9.52, 29.1], [-2.3, 9.48, 46.86], [-1.92, 8.01, 46.33], [-0.4, 7.34, 46.33], [0.81, 7.54, 46.31], [1.99, 2.92, 46.27], [-3.41, 10.14, 45.81], [-3.11, 7.1, 45.54], [-3.3, 9.47, 44.18], [-3.65, 7.81, 44.03], [-5.3, 7.53, 43.77], [0.57, 9.9, 43.57], [-0.63, 9.85, 43.39], [-2.26, 10.16, 43.0], [-2.64, 7.11, 42.82], [-2.62, 9.47, 41.45], [-2.23, 7.81, 41.3], [-0.61, 7.37, 40.94], [0.57, 7.56, 40.8], [1.75, 3.02, 40.65], [-3.65, 10.19, 40.27], [-3.28, 7.14, 40.11], [-3.28, 9.48, 38.75], [-3.65, 7.83, 38.58], [-5.31, 7.71, 38.22], [0.57, 9.91, 38.06], [-0.62, 9.71, 37.92], [-2.23, 10.15, 37.57], [-2.61, 7.11, 37.4], [-2.62, 9.47, 36.02], [-2.23, 7.81, 35.86], [-0.61, 7.37, 35.51], [0.57, 7.56, 35.37], [1.75, 3.02, 35.22], [-3.65, 10.19, 34.84], [-3.28, 7.14, 34.68], [-3.28, 9.5, 33.31], [-3.63, 7.83, 33.14], [-5.25, 7.57, 32.74], [0.61, 9.92, 32.68], [-0.59, 9.87, 32.65], [-2.19, 10.21, 32.19], [-2.53, 7.14, 32.0], [-2.48, 9.5, 30.63], [-2.05, 7.86, 30.51], [-0.32, 7.76, 30.32], [0.81, 7.63, 29.96], [1.85, 2.43, 29.79], [-3.66, 10.11, 29.53], [-2.85, 7.07, 29.26], [4.76, 7.13, 46.86], [5.14, 5.66, 46.33], [-0.4, 12.04, 46.33], [0.81, 12.24, 46.31], [1.99, 7.63, 46.27], [3.65, 7.79, 45.81], [3.95, 4.75, 45.54], [3.76, 7.12, 44.18], [3.41, 5.46, 44.03], [1.75, 5.17, 43.77], [-6.49, 7.55, 43.57], [6.43, 7.49, 43.39], [4.8, 7.81, 43.0], [4.42, 4.76, 42.82], [4.44, 7.12, 41.45], [4.83, 5.45, 41.3], [-0.61, 12.08, 40.94], [0.57, 12.27, 40.8], [1.75, 7.73, 40.65], [3.41, 7.84, 40.27], [3.77, 4.79, 40.11], [3.77, 7.13, 38.75], [3.41, 5.48, 38.58], [1.75, 5.36, 38.22], [-6.49, 7.56, 38.06], [6.44, 7.35, 37.92], [4.83, 7.8, 37.57], [4.44, 4.75, 37.4], [4.44, 7.12, 36.02], [4.83, 5.45, 35.86], [-0.61, 12.08, 35.51], [0.57, 12.27, 35.37], [1.75, 7.73, 35.22], [3.41, 7.84, 34.84], [3.77, 4.79, 34.68], [3.77, 7.14, 33.31], [3.44, 5.47, 33.14], [1.81, 5.19, 32.69], [-6.45, 7.57, 32.65], [6.46, 7.52, 32.56], [4.84, 7.81, 32.13], [4.54, 4.8, 32.01], [4.53, 7.12, 30.57], [4.77, 5.43, 30.41], [-0.64, 12.18, 29.96], [0.54, 12.43, 30.01], [1.96, 7.41, 29.57], [3.7, 7.93, 29.28], [3.49, 4.73, 29.47]], "relaxed_positions_A": [[-0.55, 1.68, 6.9], [5.41, 7.12, 7.77], [4.13, 5.44, 7.34], [-0.07, 2.8, 8.75], [1.98, 7.12, 9.59], [5.21, 7.16, 10.03], [-3.62, 8.8, 10.19], [3.59, 5.37, 9.6], [-1.95, 10.53, 9.99], [1.87, 3.52, 9.84], [-6.78, 7.11, 11.13], [3.5, 5.2, 12.2], [-3.57, 9.02, 12.44], [1.73, 3.62, 12.36], [-1.79, 10.65, 12.36], [0.01, 9.0, 12.47], [-0.0, 12.27, 12.45], [3.53, 7.06, 13.62], [-1.63, 10.59, 14.78], [1.63, 3.53, 14.78], [0.0, 5.29, 14.87], [0.0, 1.76, 14.87], [1.63, 7.06, 14.96], [5.42, 7.06, 14.96], [3.53, 3.53, 16.12], [0.0, 8.69, 17.27], [0.0, 12.48, 17.27], [5.29, 7.06, 17.36], [1.76, 7.06, 17.36], [3.53, 5.42, 17.46], [-3.53, 8.69, 17.46], [0.0, 10.59, 18.61], [1.89, 7.06, 19.77], [5.16, 7.06, 19.77], [-3.53, 8.82, 19.86], [3.53, 5.29, 19.86], [-1.89, 10.59, 19.95], [1.89, 3.53, 19.95], [0.0, 7.06, 21.11], [3.54, 5.2, 22.27], [-3.53, 8.95, 22.31], [1.75, 3.63, 22.35], [-1.79, 10.6, 22.33], [0.0, 1.96, 22.38], [-0.07, 5.19, 22.56], [3.53, 7.08, 23.72], [-1.5, 10.61, 24.7], [1.64, 3.55, 24.73], [0.15, 5.28, 25.42], [-0.01, 1.63, 24.66], [1.57, 7.11, 25.0], [5.57, 6.97, 24.84], [-3.47, 10.46, 25.72], [0.39, 5.05, 27.7], [2.33, 5.78, 28.46], [-2.91, 9.43, 27.59], [-0.55, 8.74, 6.9], [-1.65, 7.12, 7.77], [-2.92, 5.44, 7.34], [-0.07, 9.86, 8.75], [-5.08, 7.12, 9.59], [-1.85, 7.16, 10.03], [3.44, 8.8, 10.19], [-3.47, 5.37, 9.6], [-1.95, 3.47, 9.99], [1.87, 10.58, 9.84], [0.28, 7.11, 11.13], [-3.56, 5.2, 12.2], [3.48, 9.02, 12.44], [1.73, 10.67, 12.36], [-1.79, 3.6, 12.36], [0.01, 1.94, 12.47], [-0.0, 5.22, 12.45], [-3.53, 7.06, 13.62], [-1.63, 3.53, 14.78], [1.63, 10.59, 14.78], [0.0, 12.35, 14.87], [0.0, 8.82, 14.87], [-5.42, 7.06, 14.96], [-1.63, 7.06, 14.96], [3.53, 10.59, 16.12], [0.0, 1.63, 17.27], [0.0, 5.42, 17.27], [-1.76, 7.06, 17.36], [-5.29, 7.06, 17.36], [-3.53, 5.42, 17.46], [3.53, 8.69, 17.46], [0.0, 3.53, 18.61], [-5.16, 7.06, 19.77], [-1.89, 7.06, 19.77], [3.53, 8.82, 19.86], [-3.53, 5.29, 19.86], [-1.89, 3.53, 19.95], [1.89, 10.59, 19.95], [0.0, 14.12, 21.11], [-3.5, 5.2, 22.34], [3.58, 8.98, 22.31], [1.82, 10.58, 22.42], [-1.74, 3.6, 22.28], [-0.02, 8.96, 22.34], [0.05, 12.19, 22.28], [-3.53, 7.08, 23.77], [-1.46, 3.37, 25.29], [1.63, 10.62, 24.8], [0.15, 12.45, 24.55], [0.13, 8.82, 24.62], [-5.42, 7.12, 25.14], [-1.64, 7.08, 25.36], [-2.5, 3.17, 27.33], [-3.85, 5.1, 27.47], [-2.77, 7.14, 27.42], [3.91, 6.99, 27.44], [-2.3, 4.78, 46.87], [-1.92, 3.31, 46.34], [-0.4, 2.63, 46.34], [0.8, 2.83, 46.32], [-5.07, 5.27, 46.28], [-3.42, 5.44, 45.82], [3.94, 9.46, 45.55], [-3.3, 4.77, 44.19], [3.4, 10.16, 44.04], [1.75, 9.88, 43.78], [0.56, 5.19, 43.58], [-0.63, 5.14, 43.4], [-2.26, 5.45, 43.01], [4.42, 9.46, 42.83], [-2.62, 4.76, 41.46], [-2.24, 3.1, 41.31], [-0.62, 2.67, 40.95], [0.57, 2.86, 40.81], [-5.31, 5.38, 40.66], [-3.65, 5.48, 40.28], [3.77, 9.49, 40.12], [-3.29, 4.78, 38.76], [3.41, 10.18, 38.59], [1.75, 10.06, 38.23], [0.56, 5.21, 38.07], [-0.62, 5.0, 37.93], [-2.23, 5.45, 37.58], [4.44, 9.46, 37.41], [-2.62, 4.76, 36.03], [-2.24, 3.1, 35.87], [-0.62, 2.67, 35.52], [0.57, 2.86, 35.38], [-5.31, 5.38, 35.23], [-3.65, 5.48, 34.85], [3.77, 9.49, 34.69], [-3.29, 4.78, 33.32], [3.43, 10.17, 33.14], [1.81, 9.88, 32.71], [0.61, 5.2, 32.64], [-0.6, 5.17, 32.57], [-2.22, 5.47, 32.16], [4.47, 9.47, 31.96], [-2.62, 4.76, 30.63], [-2.13, 3.14, 30.46], [-0.44, 2.96, 30.35], [0.7, 2.72, 30.05], [-5.32, 5.58, 30.11], [-3.69, 5.6, 29.56], [4.17, 9.53, 29.1], [-2.3, 9.48, 46.87], [-1.92, 8.01, 46.34], [-0.4, 7.34, 46.34], [0.8, 7.53, 46.32], [1.99, 2.92, 46.28], [-3.42, 10.14, 45.82], [-3.11, 7.1, 45.55], [-3.3, 9.47, 44.19], [-3.65, 7.81, 44.04], [-5.31, 7.52, 43.78], [0.56, 9.9, 43.58], [-0.63, 9.85, 43.4], [-2.26, 10.16, 43.01], [-2.64, 7.11, 42.83], [-2.62, 9.47, 41.46], [-2.24, 7.81, 41.31], [-0.62, 7.37, 40.95], [0.57, 7.56, 40.81], [1.75, 3.02, 40.66], [-3.65, 10.19, 40.28], [-3.29, 7.14, 40.12], [-3.29, 9.48, 38.76], [-3.65, 7.83, 38.59], [-5.31, 7.71, 38.23], [0.56, 9.91, 38.07], [-0.62, 9.7, 37.93], [-2.23, 10.15, 37.58], [-2.62, 7.11, 37.41], [-2.62, 9.47, 36.03], [-2.24, 7.81, 35.87], [-0.62, 7.37, 35.52], [0.57, 7.56, 35.38], [1.75, 3.02, 35.23], [-3.65, 10.19, 34.85], [-3.29, 7.14, 34.69], [-3.29, 9.5, 33.32], [-3.63, 7.84, 33.15], [-5.25, 7.56, 32.75], [0.61, 9.91, 32.69], [-0.6, 9.87, 32.66], [-2.19, 10.21, 32.19], [-2.54, 7.14, 32.0], [-2.49, 9.5, 30.64], [-2.05, 7.86, 30.51], [-0.32, 7.75, 30.32], [0.81, 7.64, 29.97], [1.85, 2.43, 29.78], [-3.66, 10.11, 29.52], [-2.85, 7.07, 29.26], [4.75, 7.13, 46.87], [5.14, 5.66, 46.34], [-0.4, 12.04, 46.34], [0.8, 12.24, 46.32], [1.99, 7.63, 46.28], [3.64, 7.79, 45.82], [3.94, 4.75, 45.55], [3.75, 7.12, 44.19], [3.4, 5.45, 44.04], [1.75, 5.17, 43.78], [-6.5, 7.55, 43.58], [6.43, 7.49, 43.4], [4.8, 7.81, 43.01], [4.42, 4.76, 42.83], [4.44, 7.11, 41.46], [4.82, 5.45, 41.31], [-0.62, 12.08, 40.95], [0.57, 12.27, 40.81], [1.75, 7.73, 40.66], [3.41, 7.84, 40.28], [3.77, 4.79, 40.12], [3.77, 7.13, 38.76], [3.41, 5.48, 38.59], [1.75, 5.36, 38.23], [-6.49, 7.56, 38.07], [6.44, 7.35, 37.93], [4.83, 7.8, 37.58], [4.44, 4.75, 37.41], [4.44, 7.11, 36.03], [4.82, 5.45, 35.87], [-0.62, 12.08, 35.52], [0.57, 12.27, 35.38], [1.75, 7.73, 35.23], [3.41, 7.84, 34.85], [3.77, 4.79, 34.69], [3.76, 7.14, 33.31], [3.43, 5.48, 33.15], [1.81, 5.18, 32.7], [-6.45, 7.56, 32.66], [6.46, 7.51, 32.57], [4.84, 7.81, 32.13], [4.54, 4.81, 32.02], [4.52, 7.12, 30.58], [4.77, 5.43, 30.42], [-0.64, 12.19, 29.96], [0.55, 12.43, 30.03], [1.97, 7.42, 29.58], [3.7, 7.93, 29.28], [3.49, 4.73, 29.47]], "largest_force_eV_per_A": 0.036}, "notes_on_the_results": {"warnings": ["ZnAl₂S₄'s bare levels, and so the dipole, are those of its partly filled plane, and may be far from a real surface's. So may the line-up, where the crystals hardly bond.", "The joined cell has rearranged, moving an atom of S in ZnAl₂S₄ by 3.2 Å, and another search could end elsewhere.", "The crystals have begun to react or mix, and the values include that. These atoms have lost at least half of their shortest bonds to their own crystal, and are bonded to the other: 1 S of ZnAl₂S₄ (from Zn to Si).", "Alone, the slab of ZnAl₂S₄ has rearranged, moving an atom of S by 3.5 Å, much as in the joined cell. Its bare levels are that slab's, and the work is measured against it."]}, "run_times": ["structure search with the learned potential PET-MAD and D3 (259 atoms): 993 s on 16 vCPUs (Intel Xeon).", "r²SCAN+rVV10 potentials and edges of a bulk crystal in our DFT code, 2 runs (14 atoms): 5 to 11 s each on 16 vCPUs (AMD EPYC, Intel Xeon).", "HSE06 band edges of a bulk crystal in our DFT code, 2 runs (14 atoms): 12 to 16 s each on 16 vCPUs (AMD EPYC).", "r²SCAN+rVV10 relaxation of a slab in our DFT code, 3 runs (112 to 259 atoms): 84 to 361 s each on 16 vCPUs (AMD EPYC).", "r²SCAN+rVV10 single point of a slab in our DFT code, 3 runs (112 to 259 atoms): 37 to 189 s each on 16 vCPUs (AMD EPYC)."]}